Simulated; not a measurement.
{"formula": "Rb6Pd3Br4Cl8", "space_group": "Amm2", "property": "Bader charges", "method": {"name": "r²SCAN+rVV10, with Bader's analysis of the density", "program": "our DFT code", "known_error": "In our tests on over 100 crystals, our DFT code's and VASP's mean charges of an element differed by 0.01 e in the median, and by about 0.3 e at most, in perchlorates, where our DFT code's match a calculation with all the electrons."}, "notes": ["A Bader charge is not an oxidation state: in a salt it's usually smaller, and in an alloy it also counts how the atoms share the space.", "Our own script averages the atoms' charges, and gives any maximum of the density on a bond between two like atoms of a non-metal or metalloid to those atoms.", "The remaining notes are on the crystal's structure and ground state.", "In our tests on compounds of Rh, Ir, Pd, Pt or Au with oxygen or a halogen, the gap in r²SCAN+rVV10 was typically 30 to 50% narrower than HSE06's, which may itself be too wide."], "values": {"mean_charges_e": {"Rb": 0.86, "Pd": 0.57, "Br": -0.51, "Cl": -0.6}, "mean_basin_volumes_Å3": {"Rb": 27.0, "Pd": 22.9, "Br": 37.7, "Cl": 31.5}}, "structure": {"cell": {"a": 4.326, "b": 31.913, "c": 9.927}, "sites": [["Rb", "4d", 0, 0.0843, 0.0009], ["Rb", "4d", 0, 0.0858, 0.5], ["Rb", "4d", 0, 0.2448, 0.4893], ["Pd", "2b", 0.5, 0, 0.2509], ["Pd", "4e", 0.5, 0.1674, 0.7468], ["Br", "2b", 0.5, 0, 0.0029], ["Br", "2b", 0.5, 0, 0.4984], ["Br", "4e", 0.5, 0.1692, 0.993], ["Cl", "4e", 0.5, 0.0727, 0.2507], ["Cl", "4e", 0.5, 0.0949, 0.751], ["Cl", "4e", 0.5, 0.1658, 0.5115], ["Cl", "4e", 0.5, 0.2401, 0.7415]], "relaxed_in": "r²SCAN+rVV10", "starting_structure": "a guess, made by putting other elements into another crystal's structure, and relaxing or resizing it with learned potentials"}, "ground_state": {"method": "r²SCAN+rVV10", "program": "our DFT code", "energy_above_hull_meV_per_atom": 1, "magnetic_order": "none"}, "notes_on_the_results": {"notes": ["The basins leave out 8% of the cell, where the density is under 0.001 electrons per bohr³."]}, "run_times": {"this_property": ["Our DFT code, r²SCAN+rVV10 single point with Bader charges (21 atoms, 56 k-points): 30 s on 16 vCPUs (Intel Xeon)."]}}